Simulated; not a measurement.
{"formula": "Ba5P5Br3", "space_group": "C2/m", "property": "plasma frequency and Fermi velocity", "method": {"name": "r²SCAN+rVV10", "program": "The DFT code and BoltzTraP2 26.3.1", "known_error": "In our tests on 28 metals, its plasma frequencies missed the measured ones by 13% in the median and were mostly too high, most of all in the magnets Fe and FeSn, at 1.7 and 2.6 times the measured."}, "notes": ["BoltzTraP2 interpolated the bands from 214 irreducible k-points. The sums over the Fermi surface are at 300 K, without spin–orbit coupling. The plasma frequency is Drude's, unscreened. All electrons are taken to have one mean free path λ, which isn't calculated. Correlations that make electrons heavier are left out."], "caution": "Some of these results are doubtful; see the notes after them.", "values": {"plasma_frequency_eV": 1.32, "rms_fermi_velocity_1e5_m_per_s": 4.08, "resistivity_times_mean_free_path_1e-16_ohm_m2": 117, "lowest_plasma_frequency_eV": 0.05, "highest_plasma_frequency_eV": 2.19, "resistivity_times_mean_free_path_along_best_axis_1e-16_ohm_m2": 42.6, "resistivity_times_mean_free_path_along_worst_axis_1e-16_ohm_m2": null}, "structure": {"cell": {"a": 41.592, "b": 4.472, "c": 9.114, "beta": 90.14}, "sites": [["Ba", "4i", 0.0447, 0, 0.3434], ["Ba", "4i", 0.0573, 0, 0.8082], ["Ba", "4i", 0.2586, 0, 0.2363], ["Ba", "4i", 0.3439, 0, 0.9414], ["Ba", "4i", 0.3597, 0, 0.4229], ["P", "4i", 0.1293, 0, 0.8291], ["P", "4i", 0.1802, 0, 0.7825], ["P", "4i", 0.2095, 0, 0.9765], ["P", "4i", 0.4352, 0, 0.4356], ["P", "4i", 0.4863, 0, 0.3919], ["Br", "4i", 0.1269, 0, 0.3052], ["Br", "4i", 0.2892, 0, 0.6014], ["Br", "4i", 0.446, 0, 0.9255]], "relaxed_in": "r²SCAN+rVV10", "starting_structure": "a guess, made by putting other elements into another crystal's structure, and relaxing or resizing it with learned potentials"}, "ground_state": {"method": "r²SCAN+rVV10", "program": "dft", "energy_above_hull_meV_per_atom": 5, "magnetic_order": "none"}, "notes_on_the_results": {"notes": ["The plasma frequency is 2.19 eV along b, 0.65 at 11° from [101] and 0.05 at 24° from c, with a root mean square of 1.32. On their own k-mesh, these sums have 0.13 states per eV and atom at the Fermi level.", "The resistivity times λ is 42.6 × 10⁻¹⁶ Ω m² along b, 460 at 11° from [101] and 99000 at 24° from c, with a harmonic mean of 117. A product of over 999 isn't given as a value, since it is only rough, and the k-mesh's noise can make it far too low.", "A plasma frequency under 0.2 eV may be mostly the k-mesh's noise.", "Its free electrons move almost only along one direction. Such a metal often opens a gap by a Peierls distortion, which needs a larger cell or less symmetry than the relaxation allows."]}, "run_times": {"this_property": ["r²SCAN+rVV10 single point with band energies, 5 runs (26 atoms, 75 k-points): from 26 s (bands at 30 k-points) to 3.1 min (bands at 320 k-points) on 16 vCPUs, summing to 8.9 min.", "BoltzTraP2, band interpolation and Boltzmann transport, 3 runs (26 atoms, 4 bands): from 2 s (30 irreducible k-points) to 2 s (214 irreducible k-points) on 4 vCPUs (AMD EPYC), summing to 6 s.", "Together these used 2.4 vCPU-hours."]}}